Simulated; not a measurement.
{"series": "Adsorption of MoO2Cl2 on bare oxides, beyond DFT", "what_changes": "the oxide", "about": "These values are gathered from the members' own records, and the series may have further members that aren't given here. A pair of members is compared in the methods that have both. The methods disagree on it if two put it in opposite orders, each by more than any stated margin, and it's otherwise too close to tell if one is within that margin. Signs are counted likewise. A percentage is null where the mean size is within the margin. Agreement between methods doesn't show that they're right.", "quantities": [{"quantity": "adsorption energy, in eV", "methods_and_checks": ["Plane-wave PAW DFT, with one adsorbate in a periodic slab's cell. A learned potential proposed the poses, r²SCAN+rVV10 relaxed the best, and the other functionals took its lowest structure, which they relaxed again on metals and left as it was elsewhere, so another form may be lower in them. Each value is for the lowest structure found in which the adsorbate stays whole, counted from the clean slab and the free adsorbate, and is negative for binding. A member that reacted in every start, or in effect in its lowest structure, is missing. Reactions weren't searched for and no barrier was calculated, so a member with no remark on a lower product may be only metastable too. Members can also differ in their cell, as each one's coverage shows, and unlike surfaces in their slab's thickness and in how fully they're ended. The methods beyond DFT are single points on r²SCAN+rVV10's structures. The RPA takes the whole slab and PBEsol's orbitals, and rSE adds renormalised single excitations. A CCSD(T)-corrected value is RPA+rSE's on the slab, or failing that r²SCAN+rVV10's, plus CCSD(T)'s difference from it on a capped cluster."], "members": [{"member": "bare anatase TiO₂(101)", "note": "0.9 per nm²; Mo bonded to the surface's O at 1.91 Å, with 1 Mo–Cl bond much stretched; in r²SCAN+rVV10 its class is unchecked against measurements; its own record has a doubt; in RPA+rSE its class is unchecked against measurements", "RPA+rSE": -2.16, "RPA": -1.33, "r²SCAN+rVV10": -1.69, "rev-vdW-DF2": -1.33, "RPBE-D3": -1.43, "HSE06-D3": -1.86, "ωB97M-V": -1.61}, {"member": "bare monoclinic ZrO₂(-111)", "note": "0.8 per nm²; Mo bonded to the surface's O at 1.86 Å; the search also met a lower product of a reaction, at -3.21 eV in r²SCAN+rVV10; in r²SCAN+rVV10 its class is unchecked against measurements; in RPA+rSE its class is unchecked against measurements", "RPA+rSE": -3.13, "RPA": -2.73, "r²SCAN+rVV10": -2.96, "rev-vdW-DF2": -2.47, "RPBE-D3": -2.1, "HSE06-D3": -3.12, "ωB97M-V": -3.05}, {"member": "bare monoclinic HfO₂(-111)", "note": "0.8 per nm²; Mo bonded to the surface's O at 1.86 Å; in r²SCAN+rVV10 its class is unchecked against measurements; in RPA+rSE its class is unchecked against measurements", "RPA+rSE": -3.25, "RPA": -2.79, "r²SCAN+rVV10": -3.07, "rev-vdW-DF2": -2.51, "RPBE-D3": -2.04, "HSE06-D3": -3.12, "ωB97M-V": -3.1}], "agreement": {"margin": 0.05, "all methods": {"on_each_member's_sign": {"agree": 3, "disagree": 0}, "on_each_pair's_order": {"agree": 2, "disagree": 1}}, "RPA against RPA+rSE": {"on_each_member's_sign": {"agree": 3, "disagree": 0}, "on_each_pair's_order": {"agree": 3, "disagree": 0}, "mean_difference": 0.563, "mean_absolute_difference_as_percent_of_the_mean_size": 19.8, "mean_absolute_difference_in_changes_between_members_as_percent_of_their_mean_size": 39.4}, "r²SCAN+rVV10 against RPA+rSE": {"on_each_member's_sign": {"agree": 3, "disagree": 0}, "on_each_pair's_order": {"agree": 3, "disagree": 0}, "mean_difference": 0.273, "mean_absolute_difference_as_percent_of_the_mean_size": 9.6, "mean_absolute_difference_in_changes_between_members_as_percent_of_their_mean_size": 27.5}, "rev-vdW-DF2 against RPA+rSE": {"on_each_member's_sign": {"agree": 3, "disagree": 0}, "on_each_pair's_order": {"agree": 2, "disagree": 0, "too_close_to_tell": 1}, "mean_difference": 0.743, "mean_absolute_difference_as_percent_of_the_mean_size": 26.1, "mean_absolute_difference_in_changes_between_members_as_percent_of_their_mean_size": 15.6}, "RPBE-D3 against RPA+rSE": {"on_each_member's_sign": {"agree": 3, "disagree": 0}, "on_each_pair's_order": {"agree": 2, "disagree": 1}, "mean_difference": 0.99, "mean_absolute_difference_as_percent_of_the_mean_size": 34.8, "mean_absolute_difference_in_changes_between_members_as_percent_of_their_mean_size": 44.0}, "HSE06-D3 against RPA+rSE": {"on_each_member's_sign": {"agree": 3, "disagree": 0}, "on_each_pair's_order": {"agree": 2, "disagree": 0, "too_close_to_tell": 1}, "mean_difference": 0.147, "mean_absolute_difference_as_percent_of_the_mean_size": 5.2, "mean_absolute_difference_in_changes_between_members_as_percent_of_their_mean_size": 26.6}, "ωB97M-V against RPA+rSE": {"on_each_member's_sign": {"agree": 3, "disagree": 0}, "on_each_pair's_order": {"agree": 2, "disagree": 0, "too_close_to_tell": 1}, "mean_difference": 0.26, "mean_absolute_difference_as_percent_of_the_mean_size": 9.1, "mean_absolute_difference_in_changes_between_members_as_percent_of_their_mean_size": 43.1}}}]}